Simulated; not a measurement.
{"series": "Adsorption of the compounds SiX4 on bare monoclinic ZrO₂(-111)", "what_changes": "the ligands", "about": "These values are gathered from the members' own records, and the series may have further members that aren't given here. A pair of members is compared in the methods that have both. The methods disagree on it if two put it in opposite orders, each by more than any stated margin, and it's otherwise too close to tell if one is within that margin. Signs are counted likewise. A percentage is null where the mean size is within the margin. Agreement between methods doesn't show that they're right.", "quantities": [{"quantity": "adsorption energy, in eV", "methods_and_checks": ["Plane-wave PAW DFT, with one adsorbate in a periodic slab's cell. A learned potential proposed the poses, r²SCAN+rVV10 relaxed the best, and the other functionals took its lowest structure, which they relaxed again on metals and left as it was elsewhere, so another form may be lower in them. Each value is for the lowest structure found in which the adsorbate stays whole, counted from the clean slab and the free adsorbate, and is negative for binding. A member that reacted in every start, or in effect in its lowest structure, is missing. Reactions weren't searched for and no barrier was calculated, so a member with no remark on a lower product may be only metastable too. Members can also differ in their cell, as each one's coverage shows, and unlike surfaces in their slab's thickness and in how fully they're ended."], "members": [{"member": "SiH4", "note": "0.8 per nm²; Si bonded to the surface's O at 1.73 Å; the search also met a lower product of a reaction, at -0.81 eV in r²SCAN+rVV10; its class is unchecked against measurements", "r²SCAN+rVV10": -0.7, "rev-vdW-DF2": -0.44, "RPBE-D3": -0.3, "HSE06-D3": -0.88, "ωB97M-V": -0.71}, {"member": "SiF4", "note": "0.8 per nm²; Si bonded to the surface's O at 1.64 Å; the search also met a lower product of a reaction, at -2.36 eV in r²SCAN+rVV10; its class is unchecked against measurements", "r²SCAN+rVV10": -2.0, "rev-vdW-DF2": -1.58, "RPBE-D3": -1.22, "HSE06-D3": -1.97, "ωB97M-V": -2.09}, {"member": "SiCl4", "note": "0.8 per nm²; Si bonded to the surface's O at 1.68 Å; the search also met a lower product of a reaction, at -2.92 eV in r²SCAN+rVV10; its class is unchecked against measurements", "r²SCAN+rVV10": -1.73, "rev-vdW-DF2": -1.43, "RPBE-D3": -1.14, "HSE06-D3": -2.04, "ωB97M-V": -1.87}, {"member": "SiBr4", "note": "0.8 per nm²; Br bonded to the surface's Zr at 3.22 Å; the search also met a lower product of a reaction, at -3.14 eV in r²SCAN+rVV10; its class is unchecked against measurements", "r²SCAN+rVV10": -0.89, "rev-vdW-DF2": -0.7, "RPBE-D3": -0.68, "HSE06-D3": -1.18, "ωB97M-V": -0.99}, {"member": "SiMe4", "note": "0.8 per nm²; H partly bonded to the surface's Zr at 2.62 Å; its class is unchecked against measurements", "r²SCAN+rVV10": -0.67, "rev-vdW-DF2": -0.52, "RPBE-D3": -0.58, "HSE06-D3": -0.82, "ωB97M-V": -0.73}, {"member": "Si(OEt)4", "note": "0.8 per nm²; O bonded to the surface's Zr at 2.26 Å; its class is unchecked against measurements", "r²SCAN+rVV10": -3.19, "rev-vdW-DF2": -2.74, "RPBE-D3": -2.48, "HSE06-D3": -3.46, "ωB97M-V": -3.42}], "agreement": {"margin": 0.05, "all methods": {"on_each_member's_sign": {"agree": 6, "disagree": 0}, "on_each_pair's_order": {"agree": 13, "disagree": 2}}, "rev-vdW-DF2 against r²SCAN+rVV10": {"on_each_member's_sign": {"agree": 6, "disagree": 0}, "on_each_pair's_order": {"agree": 14, "disagree": 0, "too_close_to_tell": 1}, "mean_difference": 0.295, "mean_absolute_difference_as_percent_of_the_mean_size": 19.3, "mean_absolute_difference_in_changes_between_members_as_percent_of_their_mean_size": 12.9}, "RPBE-D3 against r²SCAN+rVV10": {"on_each_member's_sign": {"agree": 6, "disagree": 0}, "on_each_pair's_order": {"agree": 14, "disagree": 0, "too_close_to_tell": 1}, "mean_difference": 0.463, "mean_absolute_difference_as_percent_of_the_mean_size": 30.3, "mean_absolute_difference_in_changes_between_members_as_percent_of_their_mean_size": 29.6}, "HSE06-D3 against r²SCAN+rVV10": {"on_each_member's_sign": {"agree": 6, "disagree": 0}, "on_each_pair's_order": {"agree": 13, "disagree": 1, "too_close_to_tell": 1}, "mean_difference": -0.195, "mean_absolute_difference_as_percent_of_the_mean_size": 13.4, "mean_absolute_difference_in_changes_between_members_as_percent_of_their_mean_size": 12.7}, "ωB97M-V against r²SCAN+rVV10": {"on_each_member's_sign": {"agree": 6, "disagree": 0}, "on_each_pair's_order": {"agree": 14, "disagree": 0, "too_close_to_tell": 1}, "mean_difference": -0.105, "mean_absolute_difference_as_percent_of_the_mean_size": 6.9, "mean_absolute_difference_in_changes_between_members_as_percent_of_their_mean_size": 7.8}}}]}